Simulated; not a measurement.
{"material": "Pnma CaTiO₃(010) on I4₁/a SrZnF₄(001)", "family": "junctions of semiconductors and insulators", "design": {"substrate": "SrZnF4", "film": "CaTiO3", "fit": 1}, "method": "One abrupt interface between two stoichiometric slabs in vacuum, at 0 K, with the film strained to the substrate. Indices are on the axes of each space group's standard setting. Each crystal was relaxed beforehand in r²SCAN+rVV10 in VASP. The learned potential PET-MAD ranked its faces and endings, and with D3 chose the arrangement, and but for magnetic metals and some other magnets set the film's thinning and inner displacements and each slab's far face, which DFT holds as they are. r²SCAN+rVV10 in our DFT code (PAW, 480 eV, dipole correction) relaxed up to 6 Å on each side of the interface, and the same atoms of each slab alone, for up to three pairs of endings. The values are those of the pair with the highest work of separation less the cost of its two cuts, which is the potential's less what the bare slabs gain in DFT. Band edges are those of the unstrained bulk crystals in HSE06, plus any spin–orbit shift from r²SCAN in VASP, lined up by the atoms' potentials in each slab's middle, and followed to the interface along any field there.", "check_against_measurements": {"summary": "The valence offsets were compared with published measurements on 103 pairs, whatever face was measured, and the conduction offsets on 40, many of them derived from measured gaps. They were 0.91 and 0.93 eV off (root mean square). Half of the valence offsets were within 0.38 eV, but 19 missed by over 1 eV, and the worst by 3.9 eV. Sorted afterwards, those with a face that is said to be made neutral by a partly filled plane, or with a warning of a field, did no better than predicting no change, and those with a gap of over 6 eV were about 1.2 eV off. The work and the dipole are unchecked. About a fifth of the library was added after this comparison: most of its magnets, ordered alloys and semimetals, every crystal of over 24 atoms, and those with Pr, Nd or a noble gas.", "properties": {"valence offset": {"bar": "missed, with a mean error in a change of 0.92 eV, against a bar of 0.35 and 1.76 for predicting no change", "least_change_taken_as_resolved": "0.95 eV"}, "conduction offset": {"bar": "missed, with a mean error in a change of 0.70 eV, against a bar of 0.35 and 1.42 for predicting no change", "least_change_taken_as_resolved": "0.95 eV"}}}, "known_limit": "Our DFT code often warns that a k-mesh, which is shifted off Γ, lacks the crystal's symmetry. For 107 bulk crystals with that warning, the HSE06 gaps were within 0.1 eV of VASP's. Its effect on the slabs is untested.", "warnings": ["Nothing tests how far the two crystals would react in time, or whether this interface could be grown. Other faces, endings or oxygen contents can give very different values."], "caution": "Some of these results are doubtful; see the notes after them.", "substrate": {"formula": "SrZnF4", "space_group": "I4_1/a", "lattice_lengths_A": [5.427, 5.427, 11.55], "face": "(001)", "cells_in_the_ending": 1, "outer_planes_before_relaxing": "F₂, SrZn at 1.0 Å, F₂ at 2.0 Å, F₂ at 2.9 Å", "on_the_relaxed_bare_face": "each element's outermost atom lies at a depth of 0.0 Å for F, 0.9 Å for Zn and 1.0 Å for Sr", "hse06_gap_eV": 7.66, "r2scan_rvv10_gap_without_spin_orbit_coupling_eV": 5.89, "spin_orbit_coupling_included": true, "bare_ionisation_energy_eV": 10.05, "bare_electron_affinity_eV": 2.39}, "film": {"formula": "CaTiO3", "space_group": "Pnma", "lattice_lengths_A": [5.444, 7.62, 5.363], "face": "(010)", "cells_in_the_ending": 1, "outer_planes_before_relaxing": "O₂, Ti₂ at 0.3 Å, O₂ at 0.6 Å, Ca₂O₂ at 2.2 Å", "on_the_relaxed_bare_face": "each element's outermost atom lies at a depth of 0.0 Å for O, 0.3 Å for Ti and 2.0 Å for Ca", "note": "The lattice lengths are the unstrained crystal's, and the bare levels the strained film's.", "hse06_gap_eV": 3.93, "r2scan_rvv10_gap_without_spin_orbit_coupling_eV": 2.82, "spin_orbit_coupling_included": false, "bare_ionisation_energy_eV": 7.64, "bare_electron_affinity_eV": 3.71}, "fit": "1 cell of CaTiO₃(010) on 1 of SrZnF₄(001), with [001] along [100], in 29.4 Å² and 92 atoms; the film is strained by +1.2% and −0.3% in the plane and −0.1% along its normal", "values": {"valence_offset_eV": 1.12, "conduction_offset_eV": -2.61, "work_of_separation_J_per_m2": 1.55, "shortest_distance_across_A": 1.96, "interface_dipole_eV": -1.29, "alignment": "straddling (type I), with the lower conduction edge in CaTiO₃ and the higher valence edge in CaTiO₃"}, "standard_errors": {}, "definitions": {"valence_offset_eV": "The film's valence edge less the substrate's.", "conduction_offset_eV": "The film's conduction edge less the substrate's.", "work_of_separation_J_per_m2": "The energy to part the interface into two relaxed slabs, with the film still strained.", "shortest_distance_across_A": "The shortest distance between an atom of the substrate and one of the film.", "interface_dipole_eV": "How far joining raises the film's levels against the substrate's, from where a common vacuum level puts them."}, "search": ["the learned potential PET-MAD, with D3's dispersion, relaxed 32 placings of 2 pairs of endings, and has a work of separation of 1.59 J/m² for this one", "SrZnF₄ ends, before relaxing and in one cell of its face, in F₂, SrZn at 1.0 Å, F₂ at 2.0 Å, F₂ at 2.9 Å", "CaTiO₃ ends, before relaxing and in one cell of its face, in O₂, Ti₂ at 0.3 Å, O₂ at 0.6 Å, Ca₂O₂ at 2.2 Å"], "other_endings": ["in the same DFT with CaTiO₃ ending in Ca₂O₂, O₂ at 1.6 Å, Ti₂ at 1.9 Å, O₂ at 2.2 Å, which ranks 0.12 J/m² behind: valence offset +2.52 eV, conduction offset −1.21 eV, dipole −2.21 eV and work of separation 1.42 J/m², with a bare ionisation energy of 5.32 eV for CaTiO₃ and O–Zn nearest across (its joined cell's furthest atom, of F, moved 1.08 Å)"], "bonding": "shortest distance across 1.96 Å (Ti–F, the film's atom first); contacts within 1.17 times their covalent radii and 0.7 Å of both atoms' shortest: Ti–F 6.8 per nm² at 1.96–1.97 Å, O–Zn 3.4 per nm² at 2.11 Å, O–Sr 3.4 per nm² at 2.52 Å", "structure": {"cell_A": [[5.427, 0.0, 0.0], [0.0, 5.427, 0.0], [0.0, 0.0, 51.2]], "symbols": "F F Sr Zn F F F F Sr Zn F F F F Sr Zn F F F F Sr Zn F F F F Sr Zn F F F F Sr Zn F F F F Sr Zn F F Ca Ca O O O O Ti Ti O O Ca Ca O O O O Ti Ti O O Ca Ca O O O O Ti Ti O O Ca Ca O O O O Ti Ti O O Ca Ca O O O O Ti Ti O O", "substrate_atoms": 42, "positions_from_the_learned_potential_A": [[1.06, 4.15, 6.8], [4.37, 1.28, 6.8], [2.71, 2.71, 7.76], [5.43, 5.43, 7.7], [4.06, 4.49, 8.71], [1.38, 0.93, 8.7], [1.4, 3.59, 9.67], [4.04, 1.83, 9.67], [2.71, 5.42, 10.63], [5.43, 2.71, 10.64], [4.53, 4.09, 11.63], [0.9, 1.33, 11.63], [3.62, 1.35, 12.53], [1.8, 4.08, 12.53], [0.0, 0.0, 13.53], [2.71, 2.71, 13.53], [1.35, 1.8, 14.54], [4.08, 3.62, 14.54], [4.08, 0.91, 15.42], [1.35, 4.52, 15.42], [0.0, 2.71, 16.42], [2.71, 0.0, 16.42], [1.8, 1.37, 17.42], [3.62, 4.06, 17.42], [0.91, 4.06, 18.31], [4.52, 1.37, 18.31], [2.71, 2.71, 19.31], [0.0, 0.0, 19.31], [4.06, 4.52, 20.31], [1.37, 0.91, 20.31], [1.21, 3.64, 21.07], [3.99, 1.88, 21.31], [2.69, 5.36, 22.16], [0.06, 2.66, 22.29], [4.19, 3.77, 23.47], [0.65, 0.93, 23.01], [3.53, 1.26, 24.2], [1.47, 3.57, 23.6], [5.4, 5.19, 24.99], [2.78, 2.83, 24.98], [0.8, 2.09, 25.57], [2.36, 4.84, 25.53], [5.37, 5.15, 44.18], [2.87, 2.43, 44.18], [5.13, 2.05, 44.4], [3.12, 4.76, 44.4], [1.65, 1.06, 42.79], [1.17, 3.77, 42.79], [2.77, 4.95, 42.56], [0.06, 2.24, 42.56], [3.89, 3.28, 42.24], [4.36, 0.56, 42.24], [0.04, 4.7, 40.57], [2.78, 1.99, 40.57], [0.46, 2.28, 40.6], [2.36, 4.99, 40.6], [4.33, 0.62, 39.03], [3.91, 3.33, 39.02], [0.05, 2.18, 38.72], [2.77, 4.9, 38.72], [1.2, 3.75, 38.41], [1.62, 1.03, 38.41], [0.09, 5.1, 36.82], [2.74, 2.39, 36.81], [5.07, 2.08, 36.81], [3.19, 4.8, 36.82], [1.62, 1.04, 35.21], [1.2, 3.75, 35.22], [2.77, 4.9, 34.91], [0.05, 2.18, 34.91], [3.91, 3.33, 34.61], [4.33, 0.62, 34.61], [0.02, 4.69, 33.01], [2.8, 1.98, 33.01], [0.46, 2.29, 33.01], [2.35, 5.0, 33.01], [4.33, 0.64, 31.42], [3.93, 3.35, 31.47], [0.01, 2.18, 31.13], [2.74, 4.88, 31.13], [1.22, 3.75, 30.83], [1.62, 1.02, 30.8], [0.11, 5.13, 29.2], [2.67, 2.4, 29.2], [5.02, 2.14, 29.22], [3.24, 4.7, 29.24], [1.62, 0.93, 27.77], [1.21, 3.67, 27.7], [2.82, 5.05, 27.42], [0.0, 2.32, 27.36], [3.92, 3.23, 26.75], [4.38, 0.55, 27.16]], "relaxed_positions_A": [[1.06, 4.15, 6.8], [4.37, 1.28, 6.8], [2.71, 2.71, 7.76], [5.43, 5.43, 7.7], [4.06, 4.49, 8.71], [1.38, 0.93, 8.7], [1.4, 3.59, 9.67], [4.04, 1.83, 9.67], [2.71, 5.42, 10.63], [5.43, 2.71, 10.64], [4.53, 4.09, 11.63], [0.9, 1.33, 11.63], [3.62, 1.35, 12.53], [1.8, 4.08, 12.53], [0.0, 0.0, 13.53], [2.71, 2.71, 13.53], [1.35, 1.8, 14.54], [4.08, 3.62, 14.54], [4.08, 0.91, 15.42], [1.35, 4.52, 15.42], [0.0, 2.71, 16.42], [2.71, 0.0, 16.42], [1.8, 1.37, 17.42], [3.62, 4.06, 17.42], [0.91, 4.06, 18.31], [4.52, 1.37, 18.31], [2.71, 2.71, 19.31], [0.0, 0.0, 19.31], [4.06, 4.52, 20.31], [1.37, 0.91, 20.31], [1.21, 3.64, 21.06], [3.99, 1.87, 21.3], [2.69, 5.36, 22.16], [0.06, 2.66, 22.29], [4.19, 3.77, 23.46], [0.64, 0.93, 23.0], [3.53, 1.26, 24.19], [1.47, 3.56, 23.6], [5.4, 5.18, 24.98], [2.79, 2.83, 24.98], [0.82, 2.08, 25.57], [2.35, 4.84, 25.53], [5.37, 5.14, 44.18], [2.87, 2.43, 44.18], [5.13, 2.04, 44.4], [3.12, 4.75, 44.4], [1.65, 1.05, 42.79], [1.17, 3.76, 42.79], [2.76, 4.95, 42.56], [0.05, 2.24, 42.56], [3.89, 3.27, 42.25], [4.36, 0.56, 42.24], [0.04, 4.7, 40.57], [2.78, 1.98, 40.57], [0.46, 2.27, 40.6], [2.36, 4.98, 40.6], [4.33, 0.62, 39.03], [3.91, 3.33, 39.02], [0.05, 2.18, 38.72], [2.77, 4.89, 38.72], [1.2, 3.74, 38.42], [1.62, 1.03, 38.42], [0.09, 5.1, 36.82], [2.73, 2.39, 36.82], [5.07, 2.08, 36.82], [3.19, 4.79, 36.82], [1.62, 1.03, 35.22], [1.2, 3.74, 35.22], [2.77, 4.89, 34.92], [0.05, 2.18, 34.92], [3.91, 3.33, 34.61], [4.33, 0.61, 34.61], [0.01, 4.69, 33.01], [2.8, 1.97, 33.01], [0.46, 2.28, 33.01], [2.34, 4.99, 33.01], [4.33, 0.62, 31.42], [3.93, 3.33, 31.47], [0.0, 2.2, 31.12], [2.74, 4.91, 31.12], [1.21, 3.74, 30.82], [1.62, 1.01, 30.8], [0.11, 5.14, 29.21], [2.66, 2.41, 29.21], [5.01, 2.15, 29.22], [3.24, 4.7, 29.23], [1.62, 0.93, 27.77], [1.21, 3.68, 27.7], [2.81, 5.06, 27.42], [0.0, 2.32, 27.35], [3.93, 3.23, 26.72], [4.38, 0.55, 27.15]], "largest_force_eV_per_A": 0.028}, "notes_on_the_results": {"warnings": ["The joined cell has rearranged, moving an atom of F in SrZnF₄ by 2.2 Å, and another search could end elsewhere."]}, "run_times": ["structure search with the learned potential PET-MAD and D3 (92 atoms): 230 s on 16 vCPUs (Intel Xeon).", "r²SCAN+rVV10 potentials and edges of a bulk crystal in our DFT code, 2 runs (12 to 20 atoms): 10 to 11 s each on 16 vCPUs (AMD EPYC, Intel Xeon).", "HSE06 band edges of a bulk crystal in our DFT code (12 atoms): 19 s on 16 vCPUs (AMD EPYC).", "HSE06 band edges of a bulk crystal in our DFT code (20 atoms): 12 s on 60 vCPUs (AMD EPYC).", "r²SCAN+rVV10 relaxation of a slab in our DFT code, 5 runs (42 to 92 atoms): 24 to 319 s each on 16 vCPUs (AMD EPYC, Intel Xeon).", "r²SCAN+rVV10 single point of a slab in our DFT code, 5 runs (42 to 92 atoms): 24 to 91 s each on 16 vCPUs (AMD EPYC)."]}